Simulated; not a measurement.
{"series": "Adsorption of the disubstituted silanes, SiH2X2, on Mo(110), with half a layer of O in threefold hollows (2×1)", "what_changes": "the group X", "about": "These values are gathered from the members' own records, and the series may have further members that aren't given here. A pair of members is compared in the methods that have both. The methods disagree on it if two put it in opposite orders, each by more than any stated margin, and it's otherwise too close to tell if one is within that margin. Signs are counted likewise. A percentage is null where the mean size is within the margin. Agreement between methods doesn't show that they're right.", "quantities": [{"quantity": "adsorption energy, in eV", "methods_and_checks": ["Plane-wave PAW DFT, with one adsorbate in a periodic slab's cell. A learned potential proposed the poses, r²SCAN+rVV10 relaxed the best, and the other functionals took its lowest structure, which they relaxed again on metals and left as it was elsewhere, so another form may be lower in them. Each value is for the lowest structure found in which the adsorbate stays whole, counted from the clean slab and the free adsorbate, and is negative for binding. A member that reacted in every start, or in effect in its lowest structure, is missing. Reactions weren't searched for and no barrier was calculated, so a member with no remark on a lower product may be only metastable too. Members can also differ in their cell, as each one's coverage shows, and unlike surfaces in their slab's thickness and in how fully they're ended."], "members": [{"member": "SiH2Cl2", "note": "0.9 per nm²; no bond to the surface; the search also met a lower product of a reaction, at -1.93 eV in r²SCAN+rVV10; its class is unchecked against measurements", "r²SCAN+rVV10": -0.57, "rev-vdW-DF2": -0.46, "vdW-DF2": -0.43}, {"member": "SiH2I2", "note": "0.9 per nm²; I bonded to the surface's Mo at 3.11 Å; the search also met a lower product of a reaction, at -3.15 eV in r²SCAN+rVV10; its class is unchecked against measurements", "r²SCAN+rVV10": -0.9, "rev-vdW-DF2": -0.78, "vdW-DF2": -0.6}, {"member": "SiH2(NEt2)2", "note": "0.6 per nm²; H bonded to the surface's Mo at 1.94 Å; the search also met a lower product of a reaction, at -2.46 eV in r²SCAN+rVV10; its class is unchecked against measurements", "r²SCAN+rVV10": -1.46, "rev-vdW-DF2": -1.26, "vdW-DF2": -0.98}, {"member": "SiH2(NHtBu)2", "note": "0.6 per nm²; H bonded to the surface's Mo at 1.92 Å, hydrogen-bonded; the search also met a lower product of a reaction, at -2.53 eV in r²SCAN+rVV10; its class is unchecked against measurements", "r²SCAN+rVV10": -1.6, "rev-vdW-DF2": -1.38, "vdW-DF2": -1.04}], "agreement": {"margin": 0.05, "all methods": {"on_each_member's_sign": {"agree": 4, "disagree": 0}, "on_each_pair's_order": {"agree": 6, "disagree": 0}}, "rev-vdW-DF2 against r²SCAN+rVV10": {"on_each_member's_sign": {"agree": 4, "disagree": 0}, "on_each_pair's_order": {"agree": 6, "disagree": 0}, "mean_difference": 0.163, "mean_absolute_difference_as_percent_of_the_mean_size": 14.3, "mean_absolute_difference_in_changes_between_members_as_percent_of_their_mean_size": 11.2}, "vdW-DF2 against r²SCAN+rVV10": {"on_each_member's_sign": {"agree": 4, "disagree": 0}, "on_each_pair's_order": {"agree": 6, "disagree": 0}, "mean_difference": 0.37, "mean_absolute_difference_as_percent_of_the_mean_size": 32.7, "mean_absolute_difference_in_changes_between_members_as_percent_of_their_mean_size": 39.5}}}]}